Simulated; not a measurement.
{"formula": "BaIn2As2", "space_group": "P2_1/m", "property": "orbital make-up of the electronic states", "method": {"name": "r²SCAN+rVV10, with Löwdin's projections of the states", "program": "our DFT code", "known_error": "In our tests on 61 crystals, our DFT code and VASP agreed within 0.05 eV on a centre and 1 point on a share nine times in ten, but another choice of orbitals often changes a share by 10 to 60% of itself, and typically moves a centre by 0.1 eV, or by 0.3 for an early metal's d and 0.7 for a metal's p."}, "notes": ["Our DFT code projects the states on free atoms' orbitals, made orthogonal by Löwdin's method, and our own script averages over energy, so counts and shares are approximate.", "A shell's centre is the mean energy of the middle 80% of its filled states, over all its element's atoms, and its marks are the means around their 10% and 90% points. Its count includes its share of the bonds, so a formally empty shell has one too.", "Energies are from the valence-band top, and states are counted down to −17 eV. A shell may have gaps between its marks, so its centre is a mean and needn't be a level. Weight in a distant band can pull a mark far out, and the centre too.", "The shares of the highest filled and the lowest empty state are means over any states that are degenerate with them. Those within 0.3 eV can differ, since a flatter band nearby can outweigh that state.", "The rest of the states lies in shells that aren't named, such as most elements' outer s, or in no orbital, as between the atoms. Most metals' empty p shells aren't projected on, so their neighbours' counts and shares take in part of that weight.", "The empty d shell of Ba is projected on for the shares, and not for the counts.", "The d shell of Ba is wide enough to take in part of the neighbours' states, so its weight in the filled states can be too high.", "These states are calculated without spin–orbit coupling, which would split Ba 5p and In 5p."], "caution": "The crystal's structure or ground state is in some doubt; see the notes after the results.", "values": {"filled_shells": {"Ba 5p": {"electrons_per_atom": 6.0, "centre_eV": -13.89, "lower_mark_eV": -14.1, "upper_mark_eV": -13.0}, "In 5s": {"electrons_per_atom": 1.1, "centre_eV": -5.78, "lower_mark_eV": -10.0, "upper_mark_eV": -2.6}, "In 5p": {"electrons_per_atom": 1.8, "centre_eV": null, "lower_mark_eV": null, "upper_mark_eV": -1.1}, "As 4s": {"electrons_per_atom": 1.6, "centre_eV": -10.56, "lower_mark_eV": -12.4, "upper_mark_eV": -6.9}, "As 4p": {"electrons_per_atom": 4.1, "centre_eV": -2.55, "lower_mark_eV": -5.5, "upper_mark_eV": -1.1}}, "shares_within_0.3_eV_of_the_valence_band_top_percent": {"As 4p": 62, "In 5p": 21, "Ba 5d": 6, "In 5s": 6, "As 4s": 1, "the rest": 4}, "shares_within_0.3_eV_of_the_conduction_band_bottom_percent": {"In 5s": 22, "In 5p": 21, "As 4s": 15, "As 4p": 15, "Ba 5d": 15, "the rest": 12}, "shares_of_the_highest_filled_state_percent": {"As 4p": 66, "In 5p": 20, "Ba 5d": 4, "In 5s": 3, "As 4s": 1, "the rest": 5}, "shares_of_the_lowest_empty_state_percent": {"In 5s": 23, "In 5p": 21, "As 4s": 19, "Ba 5d": 15, "As 4p": 9, "the rest": 12}}, "structure": {"cell": {"a": 10.168, "b": 4.316, "c": 13.358, "beta": 95.18}, "sites": [["Ba", "2e", 0.0525, 0.25, 0.3419], ["Ba", "2e", 0.6525, 0.25, 0.9075], ["In", "2e", 0.0484, 0.25, 0.9027], ["In", "2e", 0.2628, 0.25, 0.7818], ["In", "2e", 0.4596, 0.25, 0.3364], ["In", "2e", 0.6868, 0.25, 0.467], ["As", "2e", 0.1156, 0.25, 0.104], ["As", "2e", 0.1707, 0.25, 0.5857], ["As", "2e", 0.5854, 0.25, 0.1609], ["As", "2e", 0.7018, 0.25, 0.6679]], "relaxed_in": "r²SCAN+rVV10", "starting_structure": "a guess, made by putting other elements into another crystal's structure, and relaxing or resizing it with learned potentials"}, "ground_state": {"method": "r²SCAN+rVV10", "program": "our DFT code", "energy_above_hull_meV_per_atom": 0, "magnetic_order": "none"}, "notes_on_the_results": {"notes": ["Part of In 5p lies far down, among the s bands, which pull its lower mark down to −11.0 eV, and can pull its centre too, which comes out at −3.94 eV, so neither is given as a value.", "The highest energy at which Ba 5p holds most of the states is −13.63 eV, and the next band begins 1.70 eV above that.", "The remaining notes are on the crystal's structure and ground state.", "In r²SCAN+rVV10, a gap as narrow as this crystal's is often half the real one, or less."]}, "run_times": {"this_property": ["Our DFT code, r²SCAN+rVV10 single point with density of states, 2 runs (20 atoms, 63 k-points, 390-point k-mesh for the density of states): 83 to 84 s each on 16 vCPUs (AMD EPYC).", "Of these, the runs added for the analysis of the shells (methods run: r²SCAN+rVV10) used 22 vCPU-minutes.", "Of these, the runs added for the analysis of the band edges (methods run: r²SCAN+rVV10) used 22 vCPU-minutes.", "A calculation may also rest on runs that weren't added for it."]}}